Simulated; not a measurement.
{"material": "F-43m GaAs(110) on P4/nmm LaCuOS(102)", "family": "junctions of semiconductors and insulators", "design": {"substrate": "LaCuOS", "film": "GaAs", "fit": 1}, "method": "One abrupt interface between two stoichiometric slabs in vacuum, at 0 K, with the film strained to the substrate. Indices are on the axes of each space group's standard setting. Each crystal was relaxed beforehand in r²SCAN+rVV10 in VASP. The learned potential PET-MAD ranked its faces and endings, and with D3 chose the arrangement, and but for magnetic metals and some other magnets set the film's thinning and inner displacements and each slab's far face, which DFT holds as they are. r²SCAN+rVV10 in our DFT code (PAW, 480 eV, dipole correction) relaxed up to 6 Å on each side of the interface, and the same atoms of each slab alone, for up to three pairs of endings. The values are those of the pair with the highest work of separation less the cost of its two cuts, which is the potential's less what the bare slabs gain in DFT. Band edges are those of the unstrained bulk crystals in HSE06, plus any spin–orbit shift from r²SCAN in VASP, lined up by the atoms' potentials in each slab's middle, and followed to the interface along any field there.", "check_against_measurements": {"summary": "The valence offsets were compared with published measurements on 103 pairs, whatever face was measured, and the conduction offsets on 40, many of them derived from measured gaps. They were 0.91 and 0.93 eV off (root mean square). Half of the valence offsets were within 0.38 eV, but 19 missed by over 1 eV, and the worst by 3.9 eV. Sorted afterwards, those with a face that is said to be made neutral by a partly filled plane, or with a warning of a field, did no better than predicting no change, and those with a gap of over 6 eV were about 1.2 eV off. The work and the dipole are unchecked. About a fifth of the library was added after this comparison: most of its magnets, ordered alloys and semimetals, every crystal of over 24 atoms, and those with Pr, Nd or a noble gas.", "properties": {"valence offset": {"bar": "missed, with a mean error in a change of 0.92 eV, against a bar of 0.35 and 1.76 for predicting no change", "least_change_taken_as_resolved": "0.95 eV"}, "conduction offset": {"bar": "missed, with a mean error in a change of 0.70 eV, against a bar of 0.35 and 1.42 for predicting no change", "least_change_taken_as_resolved": "0.95 eV"}}}, "known_limit": "Our DFT code often warns that a k-mesh, which is shifted off Γ, lacks the crystal's symmetry. For 107 bulk crystals with that warning, the HSE06 gaps were within 0.1 eV of VASP's. Its effect on the slabs is untested.", "warnings": ["Nothing tests how far the two crystals would react in time, or whether this interface could be grown. Other faces, endings or oxygen contents can give very different values."], "substrate": {"formula": "LaCuOS", "space_group": "P4/nmm", "lattice_lengths_A": [3.965, 3.965, 8.464], "face": "(102)", "cells_in_the_ending": 1, "outer_planes_before_relaxing": "CuO, LaS at 0.6 Å, LaS at 0.9 Å, CuO at 1.4 Å", "on_the_relaxed_bare_face": "each element's outermost atom lies at a depth of 0.0 Å for O, 0.6 Å for Cu, 0.6 Å for S and 0.7 Å for La", "hse06_gap_eV": 2.86, "r2scan_rvv10_gap_without_spin_orbit_coupling_eV": 1.91, "spin_orbit_coupling_included": true, "bare_ionisation_energy_eV": 4.62, "bare_electron_affinity_eV": 1.76}, "film": {"formula": "GaAs", "space_group": "F-43m", "lattice_lengths_A": [5.65, 5.65, 5.65], "face": "(110)", "cells_in_the_ending": 1, "outer_planes_before_relaxing": "GaAs, GaAs at 2.0 Å", "on_the_relaxed_bare_face": "each element's outermost atom lies at a depth of 0.0 Å for As and 0.7 Å for Ga", "note": "The lattice lengths are the unstrained crystal's, and the bare levels the strained film's.", "hse06_gap_eV": 1.31, "r2scan_rvv10_gap_without_spin_orbit_coupling_eV": 1.02, "spin_orbit_coupling_included": true, "bare_ionisation_energy_eV": 5.2, "bare_electron_affinity_eV": 3.89}, "fit": "2 cells of GaAs(110) on 1 of LaCuOS(102), with [1-10] along [010], in 46.0 Å² and 104 atoms; the film is strained by +2.6% and −0.8% in the plane and −0.7% along its normal", "values": {"valence_offset_eV": 0.57, "conduction_offset_eV": -0.98, "work_of_separation_J_per_m2": 0.89, "shortest_distance_across_A": 1.93, "interface_dipole_eV": 1.14, "alignment": "straddling (type I), with the lower conduction edge in GaAs and the higher valence edge in GaAs"}, "standard_errors": {}, "definitions": {"valence_offset_eV": "The film's valence edge less the substrate's.", "conduction_offset_eV": "The film's conduction edge less the substrate's.", "work_of_separation_J_per_m2": "The energy to part the interface into two relaxed slabs, with the film still strained.", "shortest_distance_across_A": "The shortest distance between an atom of the substrate and one of the film.", "interface_dipole_eV": "How far joining raises the film's levels against the substrate's, from where a common vacuum level puts them."}, "search": ["the learned potential PET-MAD, with D3's dispersion, relaxed 32 placings, and has a work of separation of 0.83 J/m² for this one", "LaCuOS ends, before relaxing and in one cell of its face, in CuO, LaS at 0.6 Å, LaS at 0.9 Å, CuO at 1.4 Å", "GaAs ends, before relaxing and in one cell of its face, in GaAs, GaAs at 2.0 Å"], "other_endings": [], "bonding": "shortest distance across 1.93 Å (Ga–O, the film's atom first); contacts within 1.17 times their covalent radii and 0.7 Å of both atoms' shortest: Ga–O 2.2 per nm² at 1.93 Å, As–La 6.5 per nm² at 3.29–3.60 Å", "structure": {"cell_A": [[3.965, 0.0, 0.0], [0.0, 11.598, 0.0], [0.0, 0.0, 56.0]], "symbols": "Cu O S La La S Cu O Cu O S La La S Cu O Cu O S La La S Cu O Cu O S La La S Cu O Cu O S La La S Cu O Cu O S La La S Cu O Cu O S La La S Cu O Ga As Ga As Ga As Ga As Ga As Ga As Ga As Ga As Ga As Ga As Ga As Ga As Ga As Ga As Ga As Ga As Ga As Ga As Ga As Ga As Ga As Ga As Ga As Ga As", "substrate_atoms": 56, "positions_from_the_learned_potential_A": [[0.0, 7.12, 7.09], [3.96, 1.16, 6.51], [0.0, 9.42, 7.11], [3.96, 3.4, 7.19], [1.98, 0.24, 7.29], [1.99, 5.98, 7.37], [1.98, 8.5, 8.09], [1.98, 2.49, 7.97], [0.0, 9.7, 9.45], [3.96, 3.83, 9.44], [0.01, 0.43, 9.96], [3.96, 6.14, 10.03], [1.98, 2.91, 10.33], [1.99, 8.67, 10.43], [1.98, 11.01, 10.86], [1.98, 5.19, 10.88], [0.0, 0.76, 12.32], [0.0, 6.56, 12.32], [0.0, 3.1, 12.85], [0.0, 8.83, 12.91], [1.98, 5.63, 13.19], [1.98, 11.37, 13.25], [1.98, 2.11, 13.77], [1.98, 7.91, 13.77], [0.0, 3.47, 15.22], [0.0, 9.27, 15.22], [0.0, 5.81, 15.74], [0.0, 11.54, 15.8], [1.98, 8.34, 16.08], [1.98, 2.48, 16.14], [1.98, 4.82, 16.66], [1.98, 10.62, 16.66], [0.0, 6.18, 18.11], [0.0, 0.38, 18.11], [0.0, 8.52, 18.64], [0.0, 2.66, 18.69], [1.98, 11.05, 18.98], [1.98, 5.19, 19.03], [1.98, 7.53, 19.56], [1.98, 1.73, 19.56], [3.96, 8.8, 21.01], [3.96, 3.11, 21.02], [3.96, 11.2, 21.36], [3.96, 5.37, 21.64], [1.98, 2.14, 21.85], [1.98, 7.8, 21.96], [1.98, 10.14, 22.23], [1.98, 4.42, 22.53], [3.96, 11.42, 23.68], [3.96, 5.88, 24.02], [3.96, 2.18, 24.49], [3.96, 8.13, 24.73], [1.98, 4.81, 24.8], [1.98, 10.4, 24.53], [1.97, 1.09, 24.9], [1.98, 7.22, 25.76], [3.96, 3.23, 48.82], [1.98, 2.02, 49.49], [1.99, 0.75, 47.37], [0.0, 5.1, 47.27], [0.0, 3.62, 45.29], [1.98, 2.16, 45.32], [1.98, 0.73, 43.32], [3.96, 5.08, 43.32], [3.96, 3.63, 41.34], [1.98, 2.18, 41.34], [1.98, 0.73, 39.35], [3.96, 5.08, 39.35], [3.96, 3.63, 37.37], [1.98, 2.18, 37.37], [1.98, 0.73, 35.39], [3.96, 5.08, 35.39], [3.96, 3.63, 33.4], [1.98, 2.18, 33.4], [1.98, 0.75, 31.43], [3.96, 5.06, 31.41], [0.0, 3.65, 29.39], [1.98, 2.19, 29.4], [1.97, 0.37, 27.8], [0.0, 5.04, 27.4], [3.96, 9.03, 48.82], [1.98, 7.82, 49.49], [1.99, 6.55, 47.37], [0.0, 10.9, 47.27], [0.0, 9.42, 45.29], [1.98, 7.96, 45.32], [1.98, 6.53, 43.32], [3.96, 10.88, 43.32], [3.96, 9.43, 41.34], [1.98, 7.98, 41.34], [1.98, 6.53, 39.35], [3.96, 10.88, 39.35], [3.96, 9.43, 37.37], [1.98, 7.98, 37.37], [1.98, 6.53, 35.39], [3.96, 10.88, 35.39], [3.96, 9.43, 33.4], [1.98, 7.98, 33.4], [1.98, 6.52, 31.42], [3.96, 10.9, 31.45], [3.96, 9.47, 29.47], [1.98, 8.03, 29.48], [1.98, 6.53, 27.58], [3.95, 10.68, 27.34]], "relaxed_positions_A": [[0.0, 7.12, 7.09], [3.96, 1.16, 6.51], [0.0, 9.42, 7.11], [3.96, 3.4, 7.19], [1.98, 0.24, 7.29], [1.99, 5.98, 7.37], [1.98, 8.5, 8.09], [1.98, 2.49, 7.97], [0.0, 9.7, 9.45], [3.96, 3.83, 9.44], [0.01, 0.43, 9.96], [3.96, 6.14, 10.03], [1.98, 2.91, 10.33], [1.99, 8.67, 10.43], [1.98, 11.01, 10.86], [1.98, 5.19, 10.88], [0.0, 0.76, 12.32], [0.0, 6.56, 12.32], [0.0, 3.1, 12.85], [0.0, 8.83, 12.91], [1.98, 5.63, 13.19], [1.98, 11.37, 13.25], [1.98, 2.11, 13.77], [1.98, 7.91, 13.77], [0.0, 3.47, 15.22], [0.0, 9.27, 15.22], [0.0, 5.81, 15.74], [0.0, 11.54, 15.8], [1.98, 8.34, 16.08], [1.98, 2.48, 16.14], [1.98, 4.82, 16.66], [1.98, 10.62, 16.66], [0.0, 6.18, 18.11], [0.0, 0.38, 18.11], [0.0, 8.52, 18.64], [0.0, 2.66, 18.69], [1.98, 11.05, 18.98], [1.98, 5.19, 19.03], [1.98, 7.53, 19.56], [1.98, 1.73, 19.56], [3.96, 8.82, 21.02], [3.96, 3.11, 21.03], [3.96, 11.2, 21.38], [3.96, 5.39, 21.64], [1.98, 2.14, 21.85], [1.98, 7.81, 21.98], [1.98, 10.14, 22.28], [1.98, 4.44, 22.54], [3.96, 11.44, 23.71], [3.96, 5.89, 24.04], [3.96, 2.2, 24.53], [3.96, 8.13, 24.74], [1.98, 4.79, 24.8], [1.98, 10.45, 24.56], [1.98, 1.12, 24.9], [1.98, 7.25, 25.8], [3.96, 3.22, 48.83], [1.98, 2.02, 49.51], [1.99, 0.74, 47.39], [0.0, 5.09, 47.29], [-0.0, 3.62, 45.31], [1.98, 2.15, 45.34], [1.98, 0.73, 43.34], [3.96, 5.08, 43.34], [3.96, 3.63, 41.35], [1.98, 2.18, 41.35], [1.98, 0.73, 39.37], [3.96, 5.08, 39.37], [3.96, 3.63, 37.39], [1.98, 2.18, 37.39], [1.98, 0.73, 35.4], [3.96, 5.08, 35.4], [3.96, 3.63, 33.42], [1.98, 2.18, 33.42], [1.98, 0.74, 31.44], [3.96, 5.05, 31.42], [-0.0, 3.64, 29.38], [1.98, 2.17, 29.4], [1.98, 0.3, 27.84], [-0.0, 5.05, 27.42], [3.96, 9.02, 48.83], [1.98, 7.82, 49.51], [1.99, 6.54, 47.39], [0.0, 10.89, 47.29], [-0.0, 9.41, 45.31], [1.98, 7.95, 45.34], [1.98, 6.53, 43.34], [3.96, 10.88, 43.34], [3.96, 9.43, 41.35], [1.98, 7.98, 41.35], [1.98, 6.53, 39.37], [3.96, 10.88, 39.37], [3.96, 9.43, 37.39], [1.98, 7.98, 37.39], [1.98, 6.53, 35.4], [3.96, 10.88, 35.4], [3.96, 9.43, 33.42], [1.98, 7.98, 33.42], [1.98, 6.5, 31.44], [3.96, 10.9, 31.46], [3.96, 9.46, 29.5], [1.98, 8.02, 29.5], [1.98, 6.53, 27.59], [3.96, 10.62, 27.34]], "largest_force_eV_per_A": 0.068}, "run_times": ["structure search with the learned potential PET-MAD and D3 (104 atoms): 242 s on 16 vCPUs (AMD EPYC).", "r²SCAN+rVV10 potentials and edges of a bulk crystal in our DFT code, 2 runs (2 to 8 atoms): 4 to 9 s each on 16 vCPUs (AMD EPYC, Intel Xeon).", "HSE06 band edges of a bulk crystal in our DFT code, 2 runs (2 to 8 atoms): 9 to 11 s each on 16 vCPUs (AMD EPYC, Intel Xeon).", "r²SCAN+rVV10 relaxation of a slab in our DFT code, 3 runs (48 to 104 atoms): 36 to 397 s each on 16 vCPUs (Intel Xeon).", "r²SCAN+rVV10 single point of a slab in our DFT code, 3 runs (48 to 104 atoms): 39 to 312 s each on 16 vCPUs (Intel Xeon)."]}